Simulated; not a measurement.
{"material": "Cmcm CrB(111) on Fddd Sc₂Se₃(001)", "family": "metals on semiconductors and insulators", "design": {"substrate": "Sc2Se3", "film": "CrB", "fit": 1}, "method": "One abrupt interface between two stoichiometric slabs in vacuum, at 0 K, with the film strained to the substrate. Indices are on the axes of each space group's standard setting. Each crystal was relaxed beforehand in r²SCAN+rVV10 in VASP. The learned potential PET-MAD ranked its faces and endings, and with D3 chose the arrangement, and but for magnetic metals and some other magnets set the film's thinning and inner displacements and each slab's far face, which DFT holds as they are. r²SCAN+rVV10 in our DFT code (PAW, 480 eV, dipole correction) relaxed up to 6 Å on each side of the interface, and the same atoms of each slab alone, for up to three pairs of endings. The values are those of the pair with the highest work of separation less the cost of its two cuts, which is the potential's less what the bare slabs gain in DFT. Band edges are those of the unstrained bulk crystals in HSE06, plus any spin–orbit shift from r²SCAN in VASP, lined up by the atoms' potentials in each slab's middle, and followed to the interface along any field there.", "check_against_measurements": {"summary": "The barriers were compared with published measurements on 249 pairs, whatever face was measured and with a pair's two barriers related by its measured gap, and were 0.45 eV off for electrons and 0.53 for holes (root mean square), with the largest misses on wide gaps. Their differences between two substrates under one metal beat predicting none, though for electrons only narrowly without the gaps of over 5 eV, but those between two metals on one substrate didn't: they were 0.44 eV off against 0.38, though 70% of those measured at 0.2 eV or more had the right sign. The works were compared with those of 62 pairs, mostly from liquid drops on ceramics or glass and then raised by 28% (the median by which the solid metals' calculated surface energies exceed their liquids' measured surface tensions), and were 0.76 J/m² too high on average, most of all on nitrides, SiC and diamond, and their differences were worse than predicting none (1.04 against 0.54 J/m²). The dipole is unchecked. Where two metals' barriers were calculated to differ by 0.65 eV or more, the measured difference was typically a third of that, so a ranking of metals is the calculation's, and may not hold in real contacts. The 25 electron barriers that were calculated at 0.6 eV or less, with 1.5 eV or more for holes, were 0.5 eV too low on average. About a fifth of the library was added after this comparison: most of its magnets, ordered alloys and semimetals, every crystal of over 24 atoms, and those with Pr, Nd or a noble gas. Eleven electron barriers with those metals, seven of them Cr's, were then 0.77 eV off, or 0.43 without Cr on BN, which was 2.2 eV too low. Three more were stopped unfinished.", "properties": {"electron barrier": {"bar": "missed, with an error in a change of substrate of 0.63 eV, against a bar of 0.40 and 1.31 for predicting no change", "least_change_taken_as_resolved": "0.65 eV"}, "hole barrier": {"bar": "missed, with an error in a change of substrate of 0.80 eV, against a bar of 0.40 and 1.71 for predicting no change", "least_change_taken_as_resolved": "0.8 eV"}}, "failed": {"a barrier's change between two metals on one substrate": "an error of 0.44 eV, against a bar of 0.40 and 0.38 for predicting no change", "work of separation": "an error in a change of 1.04 J/m², against a bar of 0.45 and 0.54 for predicting no change"}}, "known_limit": "Against measurements of liquid metals on crystals with a gap, this method's works of separation did worse than predicting no change. They are those of ideal, clean faces, and can be many times the measured ones, above all on diamond, SiC and nitrides. Our DFT code often warns that a k-mesh, which is shifted off Γ, lacks the crystal's symmetry. For 107 bulk crystals with that warning, the HSE06 gaps were within 0.1 eV of VASP's. Its effect on the slabs is untested.", "warnings": ["Nothing tests how far the two crystals would react in time, or whether this interface could be grown. Other faces, endings or oxygen contents can give very different values."], "substrate": {"formula": "Sc2Se3", "space_group": "Fddd", "lattice_lengths_A": [7.689, 10.84, 23.003], "face": "(001)", "cells_in_the_ending": 1, "outer_planes_before_relaxing": "ScSe₂, Sc₂Se₂ at 1.9 Å", "on_the_relaxed_bare_face": "each element's outermost atom lies at a depth of 0.0 Å for Se and 0.3 Å for Sc", "hse06_gap_eV": 1.25, "r2scan_rvv10_gap_without_spin_orbit_coupling_eV": 0.9, "spin_orbit_coupling_included": true, "bare_ionisation_energy_eV": 5.45, "bare_electron_affinity_eV": 4.2}, "film": {"formula": "CrB", "space_group": "Cmcm", "lattice_lengths_A": [2.905, 7.79, 2.899], "face": "(111)", "cells_in_the_ending": 1, "outer_planes_before_relaxing": "CrB, CrB at 0.7 Å, CrB at 2.1 Å, CrB at 2.6 Å", "on_the_relaxed_bare_face": "each element's outermost atom lies at a depth of 0.0 Å for B and 0.4 Å for Cr", "note": "The lattice lengths are the unstrained crystal's, and the bare levels the strained film's.", "bare_work_function_eV": 5.15}, "fit": "5 cells of CrB(111) on 2 of Sc₂Se₃(001), with [3-1-2] along [110], in 83.3 Å² and 200 atoms; the film is strained by +4.3% and −3.3% in the plane and −0.3% along its normal", "values": {"electron_barrier_eV": 0.38, "hole_barrier_eV": 0.87, "work_of_separation_J_per_m2": 1.12, "shortest_distance_across_A": 2.5, "interface_dipole_eV": 0.56}, "standard_errors": {}, "definitions": {"electron_barrier_eV": "The substrate's conduction edge less the Fermi level.", "hole_barrier_eV": "The Fermi level less the substrate's valence edge.", "work_of_separation_J_per_m2": "The energy to part the interface into two relaxed slabs, with the film still strained.", "shortest_distance_across_A": "The shortest distance between an atom of the substrate and one of the film.", "interface_dipole_eV": "How far joining raises the film's levels against the substrate's, from where a common vacuum level puts them."}, "search": ["the learned potential PET-MAD, with D3's dispersion, relaxed 32 placings, and has a work of separation of 1.35 J/m² for this one", "Sc₂Se₃ ends, before relaxing and in one cell of its face, in ScSe₂, Sc₂Se₂ at 1.9 Å", "CrB ends, before relaxing and in one cell of its face, in CrB, CrB at 0.7 Å, CrB at 2.1 Å, CrB at 2.6 Å"], "other_endings": [], "bonding": "shortest distance across 2.50 Å (Cr–Se, the film's atom first); contacts within 1.17 times their covalent radii and 0.7 Å of both atoms' shortest: Cr–Se 7.2 per nm² at 2.50–2.71 Å, B–Sc 6.0 per nm² at 2.64–2.92 Å, Cr–Sc 4.8 per nm² at 2.72–3.05 Å", "structure": {"cell_A": [[6.645, 0.0, 0.0], [-2.251, 12.543, 0.0], [0.0, 0.0, 48.0]], "symbols": "Sc Se Se Sc Se Se Sc Se Se Sc Sc Se Se Sc Se Se Sc Se Se Sc Sc Se Se Sc Se Se Sc Se Se Sc Sc Se Se Sc Se Se Sc Se Se Sc Sc Se Se Sc Se Se Sc Se Se Sc Sc Se Se Sc Se Se Sc Se Se Sc Sc Se Se Sc Se Se Sc Se Se Sc Sc Se Se Sc Se Se Sc Se Se Sc B Cr Cr B B Cr Cr B B Cr Cr B B Cr Cr B B Cr Cr B B Cr Cr B B Cr Cr B B Cr Cr B B Cr Cr B B Cr Cr B B Cr Cr B B Cr Cr B B Cr Cr B B Cr Cr B B Cr Cr B B Cr Cr B B Cr Cr B B Cr Cr B B Cr Cr B B Cr Cr B B Cr Cr B B Cr Cr B B Cr Cr B B Cr Cr B B Cr Cr B B Cr Cr B B Cr Cr B B Cr Cr B B Cr Cr B B Cr Cr B", "substrate_atoms": 80, "positions_from_the_learned_potential_A": [[4.42, 3.14, 7.61], [-0.15, 4.61, 7.24], [2.34, 1.65, 7.24], [1.1, 3.14, 9.1], [5.55, 1.52, 9.25], [3.29, 4.76, 9.25], [-1.13, 6.28, 9.11], [2.23, 1.61, 11.06], [-0.03, 4.67, 11.06], [4.42, 3.14, 11.15], [1.1, 3.14, 13.01], [3.31, 4.67, 13.03], [5.53, 1.6, 13.03], [6.64, 0.0, 14.89], [-0.0, 4.69, 14.92], [2.2, 1.58, 14.92], [4.42, 3.14, 14.94], [5.57, 1.55, 16.8], [3.28, 4.72, 16.8], [1.1, 3.14, 16.83], [0.0, 0.0, 18.76], [2.18, 1.58, 18.78], [0.02, 4.69, 18.78], [3.32, 0.0, 20.64], [3.3, 4.72, 20.67], [5.54, 1.55, 20.67], [1.1, 3.14, 20.69], [-0.02, 4.74, 22.55], [2.21, 1.53, 22.55], [2.2, 6.27, 22.58], [3.27, 0.04, 24.52], [5.45, 1.58, 24.55], [3.37, 4.68, 24.5], [4.35, 3.14, 26.47], [2.11, 1.57, 26.48], [0.04, 4.66, 26.42], [2.33, 6.27, 26.33], [3.48, 4.92, 28.37], [5.25, 1.6, 28.43], [0.7, 12.37, 28.38], [-0.03, 9.41, 7.61], [2.05, 10.89, 7.24], [4.54, 7.92, 7.24], [3.29, 9.41, 9.1], [1.1, 7.79, 9.25], [-1.16, 11.03, 9.25], [3.32, 0.01, 9.11], [4.42, 7.88, 11.06], [2.17, 10.94, 11.06], [-0.03, 9.41, 11.15], [3.3, 9.41, 13.01], [-1.14, 10.94, 13.03], [1.08, 7.87, 13.03], [2.2, 6.27, 14.89], [2.19, 10.96, 14.92], [4.4, 7.85, 14.92], [-0.03, 9.41, 14.94], [1.12, 7.82, 16.8], [-1.17, 10.99, 16.8], [3.3, 9.41, 16.83], [2.2, 6.27, 18.76], [4.37, 7.85, 18.78], [2.22, 10.96, 18.78], [5.52, 6.27, 20.64], [-1.15, 10.99, 20.67], [1.1, 7.82, 20.67], [3.3, 9.41, 20.69], [2.18, 11.01, 22.55], [4.41, 7.8, 22.55], [4.39, 12.54, 22.58], [-1.07, 6.24, 24.49], [1.14, 7.8, 24.45], [-1.19, 11.04, 24.51], [0.02, 9.4, 26.23], [4.55, 7.8, 26.37], [2.08, 11.06, 26.45], [6.55, 0.05, 26.42], [-1.36, 10.74, 28.04], [1.34, 7.96, 28.05], [-0.76, 6.37, 28.28], [4.17, 12.07, 40.76], [5.27, 1.19, 40.43], [2.09, 11.12, 40.17], [3.25, 0.39, 40.3], [4.41, 0.27, 38.82], [4.16, 12.05, 38.61], [0.15, 12.0, 38.29], [2.14, 11.24, 38.1], [3.38, 11.16, 36.85], [4.5, 0.36, 36.68], [1.36, 10.34, 36.29], [0.22, 12.08, 36.13], [1.48, 12.01, 34.88], [3.44, 11.24, 34.72], [5.24, 1.16, 34.34], [1.42, 10.42, 34.17], [2.67, 10.34, 32.92], [1.54, 12.08, 32.77], [4.19, 12.02, 32.43], [5.32, 1.23, 32.21], [0.76, 11.23, 30.74], [2.75, 10.52, 30.86], [4.56, 0.36, 30.54], [4.23, 12.06, 30.32], [3.31, 2.04, 40.76], [2.16, 3.7, 40.43], [1.23, 1.09, 40.17], [0.14, 2.89, 40.3], [1.3, 2.78, 38.82], [3.3, 2.02, 38.61], [5.94, 1.97, 38.29], [1.28, 1.2, 38.1], [2.53, 1.13, 36.85], [1.39, 2.87, 36.68], [0.51, 0.31, 36.29], [6.01, 2.05, 36.13], [0.62, 1.98, 34.88], [2.58, 1.21, 34.72], [2.13, 3.67, 34.32], [0.57, 0.39, 34.18], [1.82, 0.31, 32.95], [0.68, 2.07, 32.74], [3.34, 2.0, 32.41], [2.21, 3.76, 32.18], [-0.07, 1.11, 30.88], [1.89, 0.44, 30.92], [1.36, 2.82, 30.59], [3.23, 1.95, 30.28], [0.21, 4.55, 40.76], [-0.95, 6.21, 40.43], [4.77, 3.6, 40.17], [3.68, 5.4, 40.3], [4.83, 5.29, 38.82], [0.2, 4.53, 38.61], [2.83, 4.48, 38.29], [4.82, 3.71, 38.1], [-0.58, 3.64, 36.85], [4.92, 5.38, 36.68], [4.04, 2.82, 36.29], [2.9, 4.55, 36.13], [4.15, 4.48, 34.88], [-0.53, 3.71, 34.72], [-0.97, 6.18, 34.32], [4.11, 2.9, 34.16], [5.36, 2.83, 32.91], [4.21, 4.55, 32.72], [0.21, 4.54, 32.35], [-0.91, 6.27, 32.16], [3.39, 3.56, 30.83], [5.44, 2.89, 30.78], [4.85, 5.3, 30.53], [0.2, 4.52, 30.17], [3.74, 7.05, 40.76], [2.59, 8.72, 40.43], [1.66, 6.11, 40.17], [0.57, 7.91, 40.3], [1.73, 7.8, 38.82], [3.73, 7.03, 38.61], [-0.28, 6.99, 38.29], [1.71, 6.22, 38.1], [2.96, 6.15, 36.85], [1.82, 7.88, 36.68], [0.94, 5.32, 36.29], [-0.21, 7.06, 36.13], [1.05, 6.99, 34.88], [3.01, 6.22, 34.72], [2.56, 8.68, 34.32], [0.99, 5.41, 34.15], [2.24, 5.34, 32.89], [1.11, 7.06, 32.71], [3.74, 7.03, 32.36], [2.64, 8.77, 32.17], [0.26, 6.16, 30.75], [2.31, 5.43, 30.73], [1.81, 7.88, 30.48], [3.84, 7.1, 30.24], [0.63, 9.56, 40.76], [-0.52, 11.23, 40.43], [-1.45, 8.62, 40.17], [4.11, 10.42, 40.3], [-1.38, 10.31, 38.82], [0.63, 9.54, 38.61], [3.26, 9.49, 38.29], [-1.4, 8.73, 38.1], [-0.15, 8.65, 36.85], [-1.29, 10.39, 36.68], [4.47, 7.83, 36.29], [3.33, 9.57, 36.13], [4.58, 9.5, 34.88], [-0.1, 8.73, 34.72], [-0.55, 11.19, 34.34], [4.53, 7.91, 34.15], [-0.87, 7.84, 32.91], [4.64, 9.58, 32.75], [0.64, 9.53, 32.39], [-0.46, 11.27, 32.2], [3.83, 8.72, 30.74], [-0.81, 8.0, 30.86], [-1.25, 10.39, 30.49], [0.71, 9.59, 30.28]], "relaxed_positions_A": [[4.42, 3.14, 7.61], [-0.15, 4.61, 7.24], [2.34, 1.65, 7.24], [1.1, 3.14, 9.1], [5.55, 1.52, 9.25], [3.29, 4.76, 9.25], [-1.13, 6.28, 9.11], [2.23, 1.61, 11.06], [-0.03, 4.67, 11.06], [4.42, 3.14, 11.15], [1.1, 3.14, 13.01], [3.31, 4.67, 13.03], [5.53, 1.6, 13.03], [6.64, 0.0, 14.89], [-0.0, 4.69, 14.92], [2.2, 1.58, 14.92], [4.42, 3.14, 14.94], [5.57, 1.55, 16.8], [3.28, 4.72, 16.8], [1.1, 3.14, 16.83], [0.0, 0.0, 18.76], [2.18, 1.58, 18.78], [0.02, 4.69, 18.78], [3.32, 0.0, 20.64], [3.3, 4.72, 20.67], [5.54, 1.55, 20.67], [1.1, 3.14, 20.69], [-0.02, 4.74, 22.55], [2.21, 1.53, 22.55], [2.2, 6.27, 22.58], [3.27, 0.04, 24.53], [5.45, 1.59, 24.56], [3.35, 4.7, 24.51], [4.34, 3.16, 26.47], [2.11, 1.59, 26.48], [0.02, 4.68, 26.45], [2.3, 6.28, 26.34], [3.46, 4.95, 28.37], [5.23, 1.59, 28.42], [0.69, 12.38, 28.36], [-0.03, 9.41, 7.61], [2.05, 10.89, 7.24], [4.54, 7.92, 7.24], [3.29, 9.41, 9.1], [1.1, 7.79, 9.25], [-1.16, 11.03, 9.25], [3.32, 0.01, 9.11], [4.42, 7.88, 11.06], [2.17, 10.94, 11.06], [-0.03, 9.41, 11.15], [3.3, 9.41, 13.01], [-1.14, 10.94, 13.03], [1.08, 7.87, 13.03], [2.2, 6.27, 14.89], [2.19, 10.96, 14.92], [4.4, 7.85, 14.92], [-0.03, 9.41, 14.94], [1.12, 7.82, 16.8], [-1.17, 10.99, 16.8], [3.3, 9.41, 16.83], [2.2, 6.27, 18.76], [4.37, 7.85, 18.78], [2.22, 10.96, 18.78], [5.52, 6.27, 20.64], [-1.15, 10.99, 20.67], [1.1, 7.82, 20.67], [3.3, 9.41, 20.69], [2.18, 11.01, 22.55], [4.41, 7.8, 22.55], [4.39, 12.54, 22.58], [-1.08, 6.24, 24.49], [1.12, 7.8, 24.45], [-1.2, 11.06, 24.52], [-0.0, 9.4, 26.24], [4.52, 7.81, 26.35], [2.07, 11.07, 26.45], [6.54, 0.04, 26.43], [-1.38, 10.75, 28.05], [1.3, 8.0, 28.06], [-0.8, 6.42, 28.26], [4.2, 12.06, 40.79], [5.29, 1.18, 40.46], [2.11, 11.11, 40.2], [3.28, 0.38, 40.33], [4.43, 0.26, 38.85], [4.19, 12.04, 38.64], [0.18, 11.99, 38.32], [2.16, 11.23, 38.13], [3.41, 11.15, 36.88], [4.52, 0.35, 36.71], [1.39, 10.33, 36.32], [0.25, 12.07, 36.16], [1.5, 12.0, 34.91], [3.47, 11.23, 34.75], [5.28, 1.15, 34.35], [1.45, 10.4, 34.19], [2.7, 10.34, 32.94], [1.56, 12.08, 32.78], [4.21, 12.02, 32.44], [5.35, 1.23, 32.22], [0.78, 11.22, 30.73], [2.74, 10.5, 30.87], [4.6, 0.34, 30.55], [4.25, 12.04, 30.31], [3.34, 2.03, 40.79], [2.18, 3.69, 40.46], [1.26, 1.08, 40.2], [0.17, 2.88, 40.33], [1.32, 2.77, 38.85], [3.33, 2.01, 38.64], [5.97, 1.96, 38.32], [1.3, 1.19, 38.13], [2.55, 1.12, 36.88], [1.41, 2.86, 36.71], [0.53, 0.3, 36.32], [6.04, 2.03, 36.16], [0.64, 1.97, 34.91], [2.61, 1.2, 34.75], [2.17, 3.67, 34.34], [0.59, 0.37, 34.2], [1.85, 0.3, 32.96], [0.71, 2.05, 32.75], [3.35, 1.99, 32.45], [2.23, 3.75, 32.2], [-0.05, 1.11, 30.84], [1.89, 0.43, 30.92], [1.37, 2.81, 30.61], [3.27, 1.96, 30.29], [0.23, 4.54, 40.79], [-0.92, 6.2, 40.46], [4.79, 3.59, 40.2], [3.71, 5.39, 40.33], [4.86, 5.28, 38.85], [0.22, 4.52, 38.64], [2.86, 4.47, 38.32], [4.84, 3.7, 38.13], [-0.56, 3.63, 36.88], [4.95, 5.36, 36.71], [4.07, 2.8, 36.32], [2.93, 4.54, 36.16], [4.18, 4.47, 34.91], [-0.5, 3.7, 34.75], [-0.94, 6.17, 34.33], [4.14, 2.89, 34.19], [5.38, 2.82, 32.93], [4.23, 4.53, 32.72], [0.22, 4.52, 32.38], [-0.89, 6.26, 32.17], [3.4, 3.57, 30.81], [5.43, 2.87, 30.8], [4.85, 5.3, 30.54], [0.2, 4.51, 30.21], [3.77, 7.04, 40.79], [2.61, 8.71, 40.46], [1.69, 6.1, 40.2], [0.6, 7.9, 40.33], [1.75, 7.79, 38.85], [3.76, 7.02, 38.64], [-0.25, 6.98, 38.32], [1.73, 6.21, 38.13], [2.98, 6.14, 36.88], [1.84, 7.87, 36.71], [0.96, 5.31, 36.32], [-0.18, 7.05, 36.16], [1.07, 6.98, 34.91], [3.04, 6.21, 34.75], [2.59, 8.67, 34.34], [1.02, 5.39, 34.17], [2.27, 5.33, 32.91], [1.12, 7.05, 32.73], [3.75, 7.03, 32.39], [2.66, 8.77, 32.18], [0.27, 6.16, 30.72], [2.29, 5.39, 30.76], [1.81, 7.87, 30.51], [3.82, 7.08, 30.26], [0.66, 9.55, 40.79], [-0.5, 11.22, 40.46], [-1.42, 8.61, 40.2], [4.13, 10.41, 40.33], [-1.36, 10.3, 38.85], [0.65, 9.53, 38.64], [3.29, 9.48, 38.32], [-1.37, 8.72, 38.13], [-0.13, 8.64, 36.88], [-1.27, 10.38, 36.71], [4.5, 7.82, 36.32], [3.36, 9.56, 36.16], [4.61, 9.49, 34.91], [-0.07, 8.72, 34.75], [-0.51, 11.18, 34.35], [4.55, 7.89, 34.18], [-0.84, 7.84, 32.93], [4.66, 9.57, 32.76], [0.67, 9.54, 32.41], [-0.43, 11.27, 32.21], [3.83, 8.71, 30.7], [-0.83, 7.98, 30.88], [-1.23, 10.37, 30.52], [0.72, 9.57, 30.28]], "largest_force_eV_per_A": 0.031}, "run_times": ["structure search with the learned potential PET-MAD and D3 (200 atoms): 366 s on 16 vCPUs (AMD EPYC).", "r²SCAN+rVV10 potentials and edges of a bulk crystal in our DFT code (20 atoms): 9 s on 16 vCPUs (AMD EPYC).", "HSE06 band edges of a bulk crystal in our DFT code (20 atoms): 35 s on 60 vCPUs (AMD EPYC).", "r²SCAN+rVV10 relaxation of a slab in our DFT code, 3 runs (80 to 200 atoms): 155 to 957 s each on 16 vCPUs (AMD EPYC, Intel Xeon).", "r²SCAN+rVV10 single point of a slab in our DFT code (200 atoms): 385 s on 60 vCPUs (AMD EPYC).", "r²SCAN+rVV10 single point of a slab in our DFT code, 2 runs (80 to 120 atoms): 204 to 239 s each on 16 vCPUs (Intel Xeon)."]}